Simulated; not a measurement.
{"series": "added HF (1/3 for each (1×1) cell), on bare (10-10) faces of the class: nitride", "what_changes": "the material, and with it the slab's cell and thickness", "about": "These values are gathered from the members' own records, and the series may have further members that aren't given here. A pair of members is compared in the methods that have both. The methods disagree on it if two put it in opposite orders, each by more than any stated margin, and it's otherwise too close to tell if one is within that margin. Signs are counted likewise. A percentage is null where the mean size is within the margin. Agreement between methods doesn't show that they're right.", "quantities": [{"quantity": "the mean energy of HF(g) → HF(surface, split or whole), in eV", "methods_and_checks": ["r²SCAN+rVV10, on the lowest structures that a search on learned potentials and DFT's relaxations found. A mean or a change counts from the starting surface. RPBE, rev-vdW-DF2 and HSE06 are single points on the r²SCAN+rVV10 structures and lattice, and of those only rev-vdW-DF2 has dispersion. The cell keeps the untreated lattice, so a modified layer can be strained. Energies have no zero-point, thermal or spin–orbit terms, and none is a barrier. These values haven't been checked against measurements."], "members": [{"member": "bare AlN(10-10), at 2.2 per nm²", "note": "The added atoms lie on the surface, and break none of its back bonds. Still whole: 0 of the 2 HF.", "r²SCAN+rVV10": -3.92, "RPBE": -3.34, "rev-vdW-DF2": -3.65, "HSE06": -3.7}, {"member": "bare GaN(10-10), at 2.0 per nm²", "note": "The added atoms lie on the surface, and break none of its back bonds. Still whole: 0 of the 2 HF.", "r²SCAN+rVV10": -3.03, "RPBE": -2.47, "rev-vdW-DF2": -2.75, "HSE06": -2.84}], "agreement": {"margin": 0.03, "all methods": {"on_each_member's_sign": {"agree": 2, "disagree": 0}, "on_each_pair's_order": {"agree": 1, "disagree": 0}}, "RPBE against r²SCAN+rVV10": {"on_each_member's_sign": {"agree": 2, "disagree": 0}, "on_each_pair's_order": {"agree": 1, "disagree": 0}, "mean_difference": 0.57, "mean_absolute_difference_as_percent_of_the_mean_size": 16.4, "mean_absolute_difference_in_changes_between_members_as_percent_of_their_mean_size": 2.2}, "rev-vdW-DF2 against r²SCAN+rVV10": {"on_each_member's_sign": {"agree": 2, "disagree": 0}, "on_each_pair's_order": {"agree": 1, "disagree": 0}, "mean_difference": 0.275, "mean_absolute_difference_as_percent_of_the_mean_size": 7.9, "mean_absolute_difference_in_changes_between_members_as_percent_of_their_mean_size": 1.1}, "HSE06 against r²SCAN+rVV10": {"on_each_member's_sign": {"agree": 2, "disagree": 0}, "on_each_pair's_order": {"agree": 1, "disagree": 0}, "mean_difference": 0.205, "mean_absolute_difference_as_percent_of_the_mean_size": 5.9, "mean_absolute_difference_in_changes_between_members_as_percent_of_their_mean_size": 3.4}}}, {"quantity": "the rise of the vacuum level over the slab's inside, in eV", "methods_and_checks": ["r²SCAN+rVV10, on the lowest structures that a search on learned potentials and DFT's relaxations found. A mean or a change counts from the starting surface. RPBE, rev-vdW-DF2 and HSE06 are single points on the r²SCAN+rVV10 structures and lattice, and of those only rev-vdW-DF2 has dispersion. The cell keeps the untreated lattice, so a modified layer can be strained. Energies have no zero-point, thermal or spin–orbit terms, and none is a barrier. These values haven't been checked against measurements."], "members": [{"member": "bare AlN(10-10), at 2.2 per nm²", "r²SCAN+rVV10": 0.81, "RPBE": 0.8, "rev-vdW-DF2": 0.77, "HSE06": 0.87}, {"member": "bare GaN(10-10), at 2.0 per nm²", "r²SCAN+rVV10": 0.77, "RPBE": 0.77, "rev-vdW-DF2": 0.73, "HSE06": 0.84}], "agreement": {"margin": 0.03, "all methods": {"on_each_member's_sign": {"agree": 2, "disagree": 0}, "on_each_pair's_order": {"agree": 0, "disagree": 0, "too_close_to_tell": 1}}, "RPBE against r²SCAN+rVV10": {"on_each_member's_sign": {"agree": 2, "disagree": 0}, "on_each_pair's_order": {"agree": 0, "disagree": 0, "too_close_to_tell": 1}, "mean_difference": -0.005, "mean_absolute_difference_as_percent_of_the_mean_size": 0.6, "mean_absolute_difference_in_changes_between_members_as_percent_of_their_mean_size": 25.0}, "rev-vdW-DF2 against r²SCAN+rVV10": {"on_each_member's_sign": {"agree": 2, "disagree": 0}, "on_each_pair's_order": {"agree": 1, "disagree": 0}, "mean_difference": -0.04, "mean_absolute_difference_as_percent_of_the_mean_size": 5.1, "mean_absolute_difference_in_changes_between_members_as_percent_of_their_mean_size": 0.0}, "HSE06 against r²SCAN+rVV10": {"on_each_member's_sign": {"agree": 2, "disagree": 0}, "on_each_pair's_order": {"agree": 0, "disagree": 0, "too_close_to_tell": 1}, "mean_difference": 0.065, "mean_absolute_difference_as_percent_of_the_mean_size": 8.2, "mean_absolute_difference_in_changes_between_members_as_percent_of_their_mean_size": 25.0}}}]}